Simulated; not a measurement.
{"formula": "As5Te7At", "space_group": "Cm", "property": "orbital make-up of the electronic states", "method": {"name": "r²SCAN+rVV10, with Löwdin's projections of the states", "program": "our DFT code", "known_error": "In our tests on 61 crystals, our DFT code and VASP agreed within 0.05 eV on a centre and 1 point on a share nine times in ten, but another choice of orbitals often changes a share by 10 to 60% of itself, and typically moves a centre by 0.1 eV, or by 0.3 for an early metal's d and 0.7 for a metal's p."}, "notes": ["Our DFT code projects the states on free atoms' orbitals, made orthogonal by Löwdin's method, and our own script averages over energy, so counts and shares are approximate.", "A shell's centre is the mean energy of the middle 80% of its filled states, over all its element's atoms, and its marks are the means around their 10% and 90% points. Its count includes its share of the bonds, so a formally empty shell has one too.", "Energies are from the valence-band top, and states are counted down to −17 eV. A shell may have gaps between its marks, so its centre is a mean and needn't be a level. Weight in a distant band can pull a mark far out, and the centre too.", "The shares of the highest filled and the lowest empty state are means over any states that are degenerate with them. Those within 0.3 eV can differ, since a flatter band nearby can outweigh that state.", "The rest of the states lies in shells that aren't named, such as most elements' outer s, or in no orbital, as between the atoms.", "These states are calculated without spin–orbit coupling, which would split At 6p and Te 5p.", "The remaining notes are on the crystal's structure and ground state.", "Nearly all the compounds of At from which the hull is built are copies of like elements' compounds, so a missing competing phase is likelier than usual.", "Spin–orbit coupling, left out unless a result names it, is strong in At. In our r²SCAN tests it raised four astatides' formation energies by 0.2 eV per At atom, lowered KAtF₄'s by as much, and narrowed the astatides' gaps by up to 0.9 eV.", "With spin–orbit coupling a gap in r²SCAN+rVV10 is usually too narrow, so it needn't be nearer the real one than the gap without."], "caution": "The crystal's structure or ground state is in some doubt; see the notes after the results.", "structure": {"cell": {"a": 14.938, "b": 4.028, "c": 14.069, "beta": 111.23}, "sites": [["As", "2a", 0, 0, 0], ["As", "2a", 0.0444, 0, 0.6753], ["As", "2a", 0.3089, 0, 0.7798], ["As", "2a", 0.3541, 0, 0.4587], ["As", "2a", 0.6838, 0, 0.2388], ["Te", "2a", 0.1619, 0, 0.376], ["Te", "2a", 0.1915, 0, 0.0908], ["Te", "2a", 0.5017, 0, 0.8617], ["Te", "2a", 0.5765, 0, 0.5625], ["Te", "2a", 0.7724, 0, 0.8894], ["Te", "2a", 0.8552, 0, 0.611], ["Te", "2a", 0.8774, 0, 0.3287], ["At", "2a", 0.4581, 0, 0.1415]], "relaxed_in": "r²SCAN+rVV10", "starting_structure": "a guess, made by putting other elements into another crystal's structure, with its cell estimated from like compounds, by learned potentials and a fit to DFT's volumes"}, "values": {"filled_shells": {"As 4s": {"electrons_per_atom": 1.9, "centre_eV": -10.69, "lower_mark_eV": -13.6, "upper_mark_eV": -3.4}, "As 4p": {"electrons_per_atom": 3.0, "centre_eV": -3.95, "lower_mark_eV": -9.1, "upper_mark_eV": -1.8}, "Te 5s": {"electrons_per_atom": 1.9, "centre_eV": -11.02, "lower_mark_eV": -13.4, "upper_mark_eV": -6.8}, "Te 5p": {"electrons_per_atom": 4.1, "centre_eV": -2.66, "lower_mark_eV": -6.4, "upper_mark_eV": -0.6}, "At 6p": {"electrons_per_atom": 5.0, "centre_eV": -2.52, "lower_mark_eV": -5.0, "upper_mark_eV": -0.9}}, "shares_within_0.3_eV_of_the_valence_band_top_percent": {"Te 5p": 79, "As 4s": 10, "As 4p": 6, "At 6p": 2, "Te 5s": 1, "the rest": 2}, "shares_within_0.3_eV_of_the_conduction_band_bottom_percent": {"As 4p": 46, "Te 5p": 35, "Te 5s": 6, "As 4s": 3, "At 6p": 3, "the rest": 7}, "shares_of_the_highest_filled_state_percent": {"Te 5p": 84, "As 4s": 11, "As 4p": 2, "At 6p": 1, "the rest": 2}, "shares_of_the_lowest_empty_state_percent": {"As 4p": 49, "Te 5p": 34, "Te 5s": 6, "As 4s": 3, "the rest": 8}}, "ground_state": {"method": "r²SCAN+rVV10", "program": "our DFT code", "energy_above_hull_meV_per_atom": 13, "magnetic_order": "none"}, "notes_on_the_results": {"notes": ["The remaining notes are on the crystal's structure and ground state.", "In r²SCAN+rVV10, a gap as narrow as this crystal's is often half the real one, or less."]}, "run_times": {"this_property": ["Our DFT code, r²SCAN+rVV10 single point with density of states (13 atoms, 8×8×8 k-mesh, 15×15×15 k-mesh for the density of states): 36 min on 16 vCPUs (Intel Xeon)."]}}